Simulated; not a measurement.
{"property": "segregation of a dopant, solute or vacancy to a planar fault", "host": "SiC", "host_structure": "4H", "fault": "quadruple Shockley stacking fault (4,4) on (0 0 0 1)", "guest": "As on a site of Si, at a charge of +1", "series": ["Guests on sites of Si at the quadruple Shockley stacking fault (4,4) on (0 0 0 1) in 4H-SiC"], "definition": "A segregation energy is that of the cell with the guest at a site, less that with it at the reference, 13.5 Å from the fault's middle. A negative one means that the fault binds the guest. The fault's numbers are Zhdanov's, counted towards the Si face. The cell has a uniform background of opposite charge, and no free carriers. The record is for this charge alone, which needn't be the stable one. The fault is polar: in r²SCAN an electron's potential energy steps by −0.251 eV across it, as the height rises towards the cation face. So a positive guest lies 0.251 eV higher anywhere above the fault, until free carriers screen the step. Its energies are shifted to count from the crystal on the other side, with the repeated cell's own field taken out. Every method takes r²SCAN's step, so they agree more than they otherwise would. The perfect crystal has two unlike sites, and the reference is the lower, which is cubic. Far from the fault the hexagonal one lies 0.001 eV higher in r²SCAN, and that much of such a site's energy isn't the fault's doing.", "method": "r²SCAN in VASP 6.6.1, with plane waves and PAW, in a fixed periodic cell of 288 sites, in which the faults lie 30 Å apart and the guest 10.7 Å from its images. The learned potential PET-MAD, which knows no charge, relaxed 24 starts, with the guest or its neighbours pushed off each site. r²SCAN relaxed every atom, from each ideal site, shaken and without symmetry. It took the PAW files C, Si and As, and our own optimiser moved the atoms. Any Bader charges are critic2's, on VASP's grid, and any moments are within the PAW spheres. The plane waves had a cutoff of 500 eV, with Gaussian smearing of 0.01 eV, and energies are taken to zero width. The k-mesh was 2×2×1, shifted off Γ. Each final structure was run with and without spin, unless it had closed shells and a gap of over 0.4 eV, and the lower state kept. HSE06 and PBEsol repeated the main sites as single points on r²SCAN's structures, at 500 and 500 eV. The structures were scaled by 1.001 for PBEsol, which brings the pure host to that functional's own volume. HSE06 began from r²SCAN's spin, at the one k-point (¼, ¼, ¼) and with a coarser grid for the orbitals, and its energies add r²SCAN's change from those to its own mesh and grid. There is no spin–orbit coupling, and no vibration or temperature. Neighbours are listed out to 2.30 Å, or to 1.22 times the nearest one's distance if that is more. The clean fault's and the perfect crystal's values are from smaller cells, with their own meshes and cutoffs. VASP's warning BRMIX is harmless where it comes from starting a charged cell with neutral atoms' densities.", "known_errors": "No segregation energy has been checked against a measurement. Wider or longer cells moved ten guests' energies by 0.003 eV (3%) on average, and at most by 0.019. A search with about three times the starts, and harder shakes, changed one of 32 cases drawn at random by over 0.01 eV: an interstitial H, by 0.08. None of those guests had a lone pair. Any checks and tests that are quoted were made in another program, our DFT code, on like cells. On 33 cases in semiconductors, the two programs' segregation energies differed on average by 0.005 eV (2%) in r²SCAN and 0.004 (2%) in HSE06, and at most by 0.04 of 1.5 eV.", "segregation_energy_on_the_site_nearest_the_fault's_middle_eV": {"r2SCAN": 0.128, "HSE06": 0.132, "PBEsol": 0.13}, "agreement": "The methods agree on the sign. They span 0.004, or 3% of their mean size.", "lowest_site_near_the_fault": {"height_ang": -3.46, "segregation_energy_eV": {"r2SCAN": 0.088, "HSE06": 0.089, "PBEsol": 0.089}}, "sites": [{"height_ang": -0.95, "segregation_energy_eV": {"r2SCAN": 0.128, "HSE06": 0.132, "PBEsol": 0.13}, "r2SCAN": {"without_the_guest": {"stacking": "hexagonal", "neighbours_ang": "3 C at 1.885, 1 C at 1.893"}, "neighbours_ang": "3 C at 1.928, 1 C at 1.936", "move_off_the_site_ang": 0.0, "bader_charge_e": 1.3, "gap_on_a_mesh_that_misses_the_band_edges_eV": 2.21}}, {"height_ang": 1.57, "segregation_energy_eV": {"r2SCAN": 0.123, "HSE06": 0.123, "PBEsol": 0.122}, "r2SCAN": {"without_the_guest": {"stacking": "cubic", "neighbours_ang": "4 C at 1.884"}, "neighbours_ang": "4 C at 1.925", "move_off_the_site_ang": 0.01, "bader_charge_e": 1.3, "gap_on_a_mesh_that_misses_the_band_edges_eV": 2.19}}, {"height_ang": -3.46, "segregation_energy_eV": {"r2SCAN": 0.088, "HSE06": 0.089, "PBEsol": 0.089}, "r2SCAN": {"without_the_guest": {"stacking": "cubic", "neighbours_ang": "4 C at 1.884"}, "neighbours_ang": "4 C at 1.926", "move_off_the_site_ang": 0.0, "bader_charge_e": 1.3, "gap_on_a_mesh_that_misses_the_band_edges_eV": 2.16}}, {"height_ang": 4.09, "segregation_energy_eV": {"r2SCAN": 0.146}, "r2SCAN": {"without_the_guest": {"stacking": "cubic", "neighbours_ang": "3 C at 1.883, 1 C at 1.888"}, "neighbours_ang": "4 C at 1.928", "move_off_the_site_ang": 0.0, "bader_charge_e": 1.3, "gap_on_a_mesh_that_misses_the_band_edges_eV": 2.09}}, {"height_ang": -13.53, "role": "the reference", "stands_at_eV": 0.0, "r2SCAN": {"without_the_guest": {"stacking": "cubic", "neighbours_ang": "4 C at 1.884"}, "neighbours_ang": "4 C at 1.923", "move_off_the_site_ang": 0.01, "bader_charge_e": 1.3, "gap_on_a_mesh_that_misses_the_band_edges_eV": 2.51}}, {"height_ang": 14.15, "segregation_energy_eV": {"r2SCAN": 0.252}, "r2SCAN": {"without_the_guest": {"stacking": "hexagonal", "neighbours_ang": "3 C at 1.885, 1 C at 1.892"}, "neighbours_ang": "3 C at 1.928, 1 C at 1.936", "move_off_the_site_ang": 0.0, "bader_charge_e": 1.3, "gap_on_a_mesh_that_misses_the_band_edges_eV": 2.45}}], "clean_fault_r2SCAN": {"energy_mJ_per_m2": -4.2, "expansion_along_the_normal_ang": -0.015, "volume_for_each_site_ang3": 10.31}, "perfect_crystal_r2SCAN": {"space_group": "P6_3mc (186)", "unstrained_cell_to_which_the_indices_refer": {"a_ang": 3.076, "b_ang": 3.076, "c_ang": 10.071, "alpha": 90.0, "beta": 90.0, "gamma": 120.0}, "bulk_modulus_at_fixed_shape_and_sites_GPa": 228, "unstrained_gap_on_its_own_denser_mesh_eV": 2.61}, "structures_r2SCAN": {"about": "The atoms are those nearest the guest, in Å from it, with z along the fault's normal.", "cell_ang": [[9.228, -5.328, 0.0], [0.0, 10.655, 0.0], [0.0, 0.0, 30.199]], "at_a_height_of_-0.95_ang": ["As 0.000 0.000 0.000", "C -1.572 -0.908 -0.648", "C 0.000 1.816 -0.648", "C 1.573 -0.908 -0.648", "C 0.000 0.000 1.936", "Si 1.560 2.682 0.009", "Si 3.103 0.010 0.009", "Si -1.543 -2.692 0.009", "Si 1.543 -2.692 0.009", "Si -3.103 0.010 0.009", "Si -1.560 2.682 0.009", "Si -1.543 -0.891 -2.555", "Si -1.561 -0.901 2.540", "Si 0.000 1.782 -2.555", "Si 0.000 1.803 2.540", "Si 1.543 -0.891 -2.555", "Si 1.561 -0.901 2.540"], "at_the_reference": ["As 0.000 0.000 0.000", "C -1.569 0.906 -0.645", "C 0.000 -1.812 -0.645", "C 1.569 0.906 -0.645", "C 0.000 0.000 1.924", "Si 1.542 2.693 0.002", "Si 3.103 -0.011 0.002", "Si -1.561 -2.682 0.002", "Si 1.561 -2.682 0.002", "Si -3.103 -0.011 0.002", "Si -1.542 2.693 0.002", "Si -1.561 -0.901 2.534", "Si 0.000 1.803 2.534", "Si 1.561 -0.901 2.534", "Si -1.546 0.892 -2.558", "Si 0.000 -1.785 -2.558", "Si 1.545 0.892 -2.558", "C 0.000 0.000 -3.151"]}, "run_times": ["r²SCAN relaxation of the perfect crystal, in VASP (8 atoms): 614 s on 16 vCPUs (AMD EPYC).", "r²SCAN relaxation of a fault, with single points of it and of the perfect crystal, in VASP, 2 runs (24 to 48 atoms): 314 to 863 s each on 32 vCPUs (AMD EPYC).", "a search of a guest's sites and forms on the learned potential PET-MAD (288 atoms): 159 s on 16 vCPUs (AMD EPYC).", "r²SCAN runs of the wide cell without a guest, in VASP, 2 runs (288 atoms): 1,374 to 7,071 s each on 32 vCPUs (AMD EPYC).", "r²SCAN relaxation and single point of a guest at one site, in VASP, 6 runs (288 atoms): 4,962 to 6,224 s each on 32 vCPUs (AMD EPYC).", "HSE06 single points on r²SCAN's structures, in VASP, 4 runs (288 atoms): 2,403 to 3,762 s each on 32 vCPUs (AMD EPYC).", "PBEsol search for the perfect crystal's volume, in VASP (8 atoms): 41 s on 16 vCPUs (AMD EPYC).", "PBEsol single points on r²SCAN's structures, in VASP, 4 runs (288 atoms): 408 to 542 s each on 32 vCPUs (AMD EPYC, Intel Xeon)."]}